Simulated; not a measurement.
{"series": "Adsorption of the hydrides of group 16 on Si(100)-(2×1), with one H on each dimer atom, beyond DFT", "what_changes": "the element", "about": "These values are gathered from the members' own records, and the series may have further members that aren't given here. A pair of members is compared in the methods that have both. The methods disagree on it if two put it in opposite orders, each by more than any stated margin, and it's otherwise too close to tell if one is within that margin. Signs are counted likewise. A percentage is null where the mean size is within the margin. Agreement between methods doesn't show that they're right.", "quantities": [{"quantity": "adsorption energy, in eV", "methods_and_checks": ["Plane-wave PAW DFT, with one adsorbate in a periodic slab's cell. A learned potential proposed the poses, r²SCAN+rVV10 relaxed the best, and the other functionals took its lowest structure, which they relaxed again on metals and left as it was elsewhere, so another form may be lower in them. Each value is for the lowest structure found in which the adsorbate stays whole, counted from the clean slab and the free adsorbate, and is negative for binding. A member that reacted in every start, or in effect in its lowest structure, is missing. Reactions weren't searched for and no barrier was calculated, so a member with no remark on a lower product may be only metastable too. Members can also differ in their cell, as each one's coverage shows, and unlike surfaces in their slab's thickness and in how fully they're ended. The methods beyond DFT are single points on r²SCAN+rVV10's structures. The RPA takes the whole slab and PBEsol's orbitals, and rSE adds renormalised single excitations. A CCSD(T)-corrected value is RPA+rSE's on the slab, or failing that r²SCAN+rVV10's, plus CCSD(T)'s difference from it on a capped cluster."], "members": [{"member": "H2O", "note": "0.8 per nm²; no bond to the surface; in r²SCAN+rVV10 its class is unchecked against measurements; in CCSD(T) its class is unchecked against measurements", "CCSD(T)-corrected": -0.21, "RPA+rSE": -0.26, "RPA": -0.14, "r²SCAN+rVV10": -0.25, "rev-vdW-DF2": -0.21, "RPBE-D3": -0.18, "HSE06-D3": -0.23, "ωB97M-V": -0.26}, {"member": "H2S", "note": "0.8 per nm²; no bond to the surface; in r²SCAN+rVV10 its class is unchecked against measurements; in CCSD(T) its class is unchecked against measurements", "CCSD(T)-corrected": -0.21, "RPA+rSE": -0.21, "RPA": -0.14, "r²SCAN+rVV10": -0.19, "rev-vdW-DF2": -0.19, "RPBE-D3": -0.18, "HSE06-D3": -0.27, "ωB97M-V": -0.25}], "agreement": {"margin": 0.05, "all methods": {"on_each_member's_sign": {"agree": 2, "disagree": 0}, "on_each_pair's_order": {"agree": 0, "disagree": 0, "too_close_to_tell": 1}}, "RPA+rSE against CCSD(T)-corrected": {"on_each_member's_sign": {"agree": 2, "disagree": 0}, "on_each_pair's_order": {"agree": 0, "disagree": 0, "too_close_to_tell": 1}, "mean_difference": -0.025, "mean_absolute_difference_as_percent_of_the_mean_size": 11.9, "mean_absolute_difference_in_changes_between_members_as_percent_of_their_mean_size": null}, "RPA against CCSD(T)-corrected": {"on_each_member's_sign": {"agree": 2, "disagree": 0}, "on_each_pair's_order": {"agree": 0, "disagree": 0, "too_close_to_tell": 1}, "mean_difference": 0.07, "mean_absolute_difference_as_percent_of_the_mean_size": 33.3, "mean_absolute_difference_in_changes_between_members_as_percent_of_their_mean_size": null}, "r²SCAN+rVV10 against CCSD(T)-corrected": {"on_each_member's_sign": {"agree": 2, "disagree": 0}, "on_each_pair's_order": {"agree": 0, "disagree": 0, "too_close_to_tell": 1}, "mean_difference": -0.01, "mean_absolute_difference_as_percent_of_the_mean_size": 14.3, "mean_absolute_difference_in_changes_between_members_as_percent_of_their_mean_size": null}, "rev-vdW-DF2 against CCSD(T)-corrected": {"on_each_member's_sign": {"agree": 2, "disagree": 0}, "on_each_pair's_order": {"agree": 0, "disagree": 0, "too_close_to_tell": 1}, "mean_difference": 0.01, "mean_absolute_difference_as_percent_of_the_mean_size": 4.8, "mean_absolute_difference_in_changes_between_members_as_percent_of_their_mean_size": null}, "RPBE-D3 against CCSD(T)-corrected": {"on_each_member's_sign": {"agree": 2, "disagree": 0}, "on_each_pair's_order": {"agree": 0, "disagree": 0, "too_close_to_tell": 1}, "mean_difference": 0.03, "mean_absolute_difference_as_percent_of_the_mean_size": 14.3, "mean_absolute_difference_in_changes_between_members_as_percent_of_their_mean_size": null}, "HSE06-D3 against CCSD(T)-corrected": {"on_each_member's_sign": {"agree": 2, "disagree": 0}, "on_each_pair's_order": {"agree": 0, "disagree": 0, "too_close_to_tell": 1}, "mean_difference": -0.04, "mean_absolute_difference_as_percent_of_the_mean_size": 19.0, "mean_absolute_difference_in_changes_between_members_as_percent_of_their_mean_size": null}, "ωB97M-V against CCSD(T)-corrected": {"on_each_member's_sign": {"agree": 2, "disagree": 0}, "on_each_pair's_order": {"agree": 0, "disagree": 0, "too_close_to_tell": 1}, "mean_difference": -0.045, "mean_absolute_difference_as_percent_of_the_mean_size": 21.4, "mean_absolute_difference_in_changes_between_members_as_percent_of_their_mean_size": null}}}]}